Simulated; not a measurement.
{"reaction": "PtF6 + GeH2 → Pt(GeH2F)F5", "what": "Insertion in the gas: GeH2 inserts into the Pt–F bond.", "about": "One reaction of two uncharged molecules in the gas. The first is a precursor for atomic layer or chemical vapour deposition, a fragment of one or the product of its earlier exchanges, and the other a co-reactant, etchant, by-product or radical that it may meet. Such reactions run where doses overlap, and are only analogues of those on a surface. The reaction was listed by rule, so the same pair may react faster in another way, and its molecules may never have been made. Each is taken as a monomer, though some, such as BH3 and many of Al's, dimerise. Formulas show which atoms are joined, and no multiple bonds.", "method": {"program": "PySCF 2.15.1, in Gaussian basis sets with density fitting. Elements beyond Kr have scalar-relativistic core potentials, and lighter ones no relativity.", "search": "The learned potential OrbMol-v2 searched each molecule's shapes, conformers and spins. It sought the path from random guesses with the bonds half made, and by drawing the free molecules together, and followed each saddle down on both sides. Isomers of one complex are taken to interconvert freely.", "structures": "The lowest few forms of each molecule and the lowest path's saddles were relaxed in ωB97X-D3(BJ), in def2-TZVP with def2-SVP on C and H. So were that path's intermediates, and the reactants' complex and the deepest one where the potential binds them by over 34 kJ/mol, in one whole spin. That functional also gave the harmonic vibrations (by finite differences), the dipoles, the Mayer bond orders and the Hirshfeld charges, whose free atoms are spherical, spin-restricted Hartree–Fock ones."}, "no_result": "No minimum was found in which Pt(GeH2F)F5 stays as it's written. In ωB97X-D3(BJ) the lowest of its 9 starts relaxed to a form in which a new F–Ge bond has formed. So no path was sought.", "run_times": ["search over shapes, conformers and spins, with the learned potential OrbMol-v2, 3 runs (3 to 10 atoms): 9 to 66 s each on 4 vCPUs (Intel Xeon).", "ωB97X-D3(BJ) relaxations and vibrations, and single points in four functionals, in PySCF (7 atoms): 4,288 s on 16 vCPUs (AMD EPYC).", "ωB97X-D3(BJ) relaxations and vibrations, and single points in four functionals, in PySCF (3 atoms): 19 s on 4 vCPUs (AMD EPYC).", "ωB97X-D3(BJ) relaxations and vibrations, and single points in four functionals, in PySCF (10 atoms): 12,681 s on 8 vCPUs (Intel Xeon)."]}